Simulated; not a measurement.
{"material": "rutile TiO₂ with 2 La for Ti and 1 O vacancy in 8 formula units, in the lowest arrangement found, as a (110) film clamped to the lattice of IrO₂", "wanted": "its permittivity, soft modes and gap, as a capacitor's dielectric", "method": "Plane-wave PAW PBEsol in VASP 6.6.1, at 600 eV, in a periodic cell of Ti₆La₂O₁₅, after a search with the learned potential PET-MAD. A film starts from the stress-free cell, and fails if that does.", "no_result": "In the search with the learned potential it turned into another structure from every start, so DFT didn't relax it.", "run_times": ["a search with the learned potential PET-MAD, 3 runs (12 to 23 atoms): 35 to 201 s each on 16 vCPUs (AMD EPYC, Intel Xeon).", "a search with the learned potential PET-MAD (23 atoms): 146 s on 32 vCPUs (Intel Xeon).", "PBEsol relaxation in VASP, 6 runs (12 to 23 atoms): 243 to 414 s each on 16 vCPUs (AMD EPYC, Intel Xeon).", "PBEsol forces on displaced atoms in VASP, 10 runs (23 atoms): 1,088 to 1,782 s each on 16 vCPUs (AMD EPYC, Intel Xeon)."]}